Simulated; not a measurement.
{"material": "F-43m CdTe(110) on Pnma YScO₃(001)", "family": "junctions of semiconductors and insulators", "design": {"substrate": "YScO3", "film": "CdTe", "fit": 1}, "method": "One abrupt interface between two stoichiometric slabs in vacuum, at 0 K, with the film strained to the substrate. Indices are on the axes of each space group's standard setting. Each crystal was relaxed beforehand in r²SCAN+rVV10 in VASP. The learned potential PET-MAD ranked its faces and endings, and with D3 chose the arrangement, and but for magnetic metals and some other magnets set the film's thinning and inner displacements and each slab's far face, which DFT holds as they are. r²SCAN+rVV10 in our DFT code (PAW, 480 eV, dipole correction) relaxed up to 6 Å on each side of the interface, and the same atoms of each slab alone, for up to three pairs of endings. The values are those of the pair with the highest work of separation less the cost of its two cuts, which is the potential's less what the bare slabs gain in DFT. Band edges are those of the unstrained bulk crystals in HSE06, plus any spin–orbit shift from r²SCAN in VASP, lined up by the atoms' potentials in each slab's middle, and followed to the interface along any field there.", "check_against_measurements": {"summary": "The valence offsets were compared with published measurements on 103 pairs, whatever face was measured, and the conduction offsets on 40, many of them derived from measured gaps. They were 0.91 and 0.93 eV off (root mean square). Half of the valence offsets were within 0.38 eV, but 19 missed by over 1 eV, and the worst by 3.9 eV. Sorted afterwards, those with a face that is said to be made neutral by a partly filled plane, or with a warning of a field, did no better than predicting no change, and those with a gap of over 6 eV were about 1.2 eV off. The work and the dipole are unchecked. About a fifth of the library was added after this comparison: most of its magnets, ordered alloys and semimetals, every crystal of over 24 atoms, and those with Pr, Nd or a noble gas.", "properties": {"valence offset": {"bar": "missed, with a mean error in a change of 0.92 eV, against a bar of 0.35 and 1.76 for predicting no change", "least_change_taken_as_resolved": "0.95 eV"}, "conduction offset": {"bar": "missed, with a mean error in a change of 0.70 eV, against a bar of 0.35 and 1.42 for predicting no change", "least_change_taken_as_resolved": "0.95 eV"}}}, "known_limit": "Our DFT code often warns that a k-mesh, which is shifted off Γ, lacks the crystal's symmetry. For 107 bulk crystals with that warning, the HSE06 gaps were within 0.1 eV of VASP's. Its effect on the slabs is untested.", "warnings": ["Nothing tests how far the two crystals would react in time, or whether this interface could be grown. Other faces, endings or oxygen contents can give very different values."], "substrate": {"formula": "YScO3", "space_group": "Pnma", "lattice_lengths_A": [5.715, 7.888, 5.417], "face": "(001)", "cells_in_the_ending": 1, "outer_planes_before_relaxing": "O₂, O at 0.3 Å, Y₂Sc₂ at 1.0 Å, O at 1.7 Å", "on_the_relaxed_bare_face": "each element's outermost atom lies at a depth of 0.0 Å for O, 0.5 Å for Y and 0.8 Å for Sc", "hse06_gap_eV": 6.3, "r2scan_rvv10_gap_without_spin_orbit_coupling_eV": 5.03, "spin_orbit_coupling_included": true, "bare_ionisation_energy_eV": 6.75, "bare_electron_affinity_eV": 0.45}, "film": {"formula": "CdTe", "space_group": "F-43m", "lattice_lengths_A": [6.527, 6.527, 6.527], "face": "(110)", "cells_in_the_ending": 1, "outer_planes_before_relaxing": "CdTe, CdTe at 2.3 Å", "on_the_relaxed_bare_face": "each element's outermost atom lies at a depth of 0.0 Å for Te and 0.8 Å for Cd", "note": "The lattice lengths are the unstrained crystal's, and the bare levels the strained film's.", "hse06_gap_eV": 1.29, "r2scan_rvv10_gap_without_spin_orbit_coupling_eV": 1.17, "spin_orbit_coupling_included": true, "bare_ionisation_energy_eV": 5.44, "bare_electron_affinity_eV": 4.15}, "fit": "3 cells of CdTe(110) on 2 of YScO₃(001), with [1-1-2] along [010], in 90.2 Å² and 200 atoms; the film is strained by +1.1% and −1.3% in the plane and +0.3% along its normal", "values": {"valence_offset_eV": 1.93, "conduction_offset_eV": -3.09, "work_of_separation_J_per_m2": 0.63, "shortest_distance_across_A": 2.22, "interface_dipole_eV": 0.62, "alignment": "straddling (type I), with the lower conduction edge in CdTe and the higher valence edge in CdTe"}, "standard_errors": {}, "definitions": {"valence_offset_eV": "The film's valence edge less the substrate's.", "conduction_offset_eV": "The film's conduction edge less the substrate's.", "work_of_separation_J_per_m2": "The energy to part the interface into two relaxed slabs, with the film still strained.", "shortest_distance_across_A": "The shortest distance between an atom of the substrate and one of the film.", "interface_dipole_eV": "How far joining raises the film's levels against the substrate's, from where a common vacuum level puts them."}, "search": ["the learned potential PET-MAD, with D3's dispersion, relaxed 32 placings, and has a work of separation of 0.69 J/m² for this one", "YScO₃ ends, before relaxing and in one cell of its face, in O₂, O at 0.3 Å, Y₂Sc₂ at 1.0 Å, O at 1.7 Å", "CdTe ends, before relaxing and in one cell of its face, in CdTe, CdTe at 2.3 Å"], "other_endings": [], "bonding": "shortest distance across 2.22 Å (Cd–O, the film's atom first); contacts within 1.17 times their covalent radii and 0.7 Å of both atoms' shortest: Cd–O 3.3 per nm² at 2.22–2.26 Å, Te–Y 3.3 per nm² at 3.07–3.70 Å, Te–Sc 2.2 per nm² at 3.12–3.30 Å", "structure": {"cell_A": [[0.0, 7.888, 0.0], [-11.43, 0.0, 0.0], [0.0, 0.0, 56.0]], "symbols": "O O O Y Sc Sc Y O O O O O O Y Sc Sc Y O O O O O O Y Sc Sc Y O O O O O O Y Sc Sc Y O O O O O O Y Sc Sc Y O O O O O O Y Sc Sc Y O O O O O O Y Sc Sc Y O O O O O O Y Sc Sc Y O O O O O O Y Sc Sc Y O O O O O O Y Sc Sc Y O O O O O O Y Sc Sc Y O O O O O O Y Sc Sc Y O O O O O O Y Sc Sc Y O O O O O O Y Sc Sc Y O O O Cd Te Cd Te Cd Te Cd Te Cd Te Cd Te Cd Te Cd Te Cd Te Cd Te Cd Te Cd Te Cd Te Cd Te Cd Te Cd Te Cd Te Cd Te Cd Te Cd Te Cd Te Cd Te Cd Te Cd Te Cd Te Cd Te Cd Te Cd Te Cd Te Cd Te", "substrate_atoms": 140, "positions_from_the_learned_potential_A": [[-3.63, 3.76, 7.56], [-3.62, 0.18, 7.57], [-5.39, 5.92, 7.83], [-2.64, 1.97, 8.3], [-5.49, 7.85, 8.35], [-5.49, 3.98, 8.35], [-3.11, 5.92, 8.33], [-0.37, 1.97, 8.6], [-1.65, 4.49, 9.42], [-1.65, 7.34, 9.42], [-4.63, 4.36, 10.11], [-4.63, 7.46, 10.11], [-3.18, 1.97, 10.38], [-0.36, 5.91, 10.89], [-2.81, 7.87, 11.06], [-2.81, 3.96, 11.05], [-5.33, 1.97, 11.16], [-2.52, 5.92, 11.76], [-1.1, 3.38, 12.09], [-1.1, 0.57, 12.09], [-3.96, 3.41, 12.73], [-3.96, 0.53, 12.73], [-5.39, 5.92, 13.05], [-2.49, 1.97, 13.65], [-5.71, 0.0, 13.75], [-5.71, 3.94, 13.75], [-3.22, 5.92, 13.85], [-0.33, 1.97, 14.45], [-1.76, 4.48, 14.78], [-1.76, 7.36, 14.78], [-4.61, 4.48, 15.44], [-4.61, 7.36, 15.44], [-3.18, 1.97, 15.76], [-0.36, 5.92, 16.36], [-2.86, 0.0, 16.46], [-2.86, 3.94, 16.46], [-5.35, 1.97, 16.56], [-2.53, 5.92, 17.16], [-1.1, 3.41, 17.49], [-1.1, 0.53, 17.49], [-3.96, 3.41, 18.14], [-3.96, 0.53, 18.14], [-5.39, 5.92, 18.47], [-2.49, 1.97, 19.07], [-5.71, 0.0, 19.17], [-5.71, 3.94, 19.17], [-3.22, 5.92, 19.27], [-0.33, 1.97, 19.87], [-1.76, 4.48, 20.19], [-1.76, 7.36, 20.19], [-4.56, 4.54, 20.79], [-4.57, 7.34, 20.81], [-3.21, 1.96, 21.16], [-0.36, 5.91, 21.74], [-2.88, 0.02, 21.83], [-2.92, 3.93, 21.87], [-5.38, 1.92, 22.02], [-2.5, 5.92, 22.51], [-1.16, 3.4, 22.94], [-1.09, 0.59, 22.87], [-4.06, 3.26, 23.47], [-3.98, 0.43, 23.57], [-5.34, 5.88, 24.05], [-2.55, 1.92, 24.5], [-5.91, 7.86, 24.53], [-5.89, 3.9, 24.45], [-3.12, 6.12, 24.57], [-0.23, 2.04, 25.36], [-2.26, 4.2, 25.4], [-1.9, 7.74, 25.34], [-9.34, 3.76, 7.56], [-9.34, 0.18, 7.57], [-11.1, 5.92, 7.83], [-8.35, 1.97, 8.3], [-11.21, 7.85, 8.35], [-11.21, 3.98, 8.35], [-8.82, 5.92, 8.33], [-6.08, 1.97, 8.6], [-7.37, 4.49, 9.42], [-7.36, 7.34, 9.42], [-10.35, 4.36, 10.11], [-10.34, 7.46, 10.11], [-8.9, 1.97, 10.38], [-6.07, 5.91, 10.89], [-8.53, 7.87, 11.06], [-8.53, 3.96, 11.05], [-11.05, 1.97, 11.16], [-8.23, 5.92, 11.76], [-6.82, 3.38, 12.09], [-6.82, 0.57, 12.09], [-9.67, 3.41, 12.73], [-9.67, 0.53, 12.73], [-11.1, 5.92, 13.05], [-8.21, 1.97, 13.65], [0.0, 0.0, 13.75], [0.0, 3.94, 13.75], [-8.94, 5.92, 13.85], [-6.04, 1.97, 14.45], [-7.47, 4.48, 14.78], [-7.47, 7.36, 14.78], [-10.33, 4.48, 15.44], [-10.33, 7.36, 15.44], [-8.9, 1.97, 15.76], [-6.08, 5.92, 16.36], [-8.57, 0.0, 16.46], [-8.57, 3.94, 16.46], [-11.07, 1.97, 16.56], [-8.25, 5.92, 17.16], [-6.82, 3.41, 17.49], [-6.82, 0.53, 17.49], [-9.67, 3.41, 18.14], [-9.67, 0.53, 18.14], [-11.1, 5.92, 18.47], [-8.21, 1.97, 19.07], [0.0, 0.0, 19.17], [0.0, 3.94, 19.17], [-8.94, 5.92, 19.27], [-6.04, 1.97, 19.87], [-7.47, 4.48, 20.19], [-7.47, 7.36, 20.19], [-10.35, 4.44, 20.87], [-10.32, 7.34, 20.85], [-8.88, 1.98, 21.2], [-6.09, 5.92, 21.77], [-8.58, 0.02, 21.91], [-8.57, 3.93, 21.88], [-11.05, 2.03, 22.0], [-8.31, 5.91, 22.54], [-6.69, 3.64, 22.66], [-6.68, 0.22, 22.7], [-9.79, 3.5, 23.62], [-9.72, 0.62, 23.58], [-11.17, 5.94, 23.99], [-8.43, 2.06, 24.88], [-0.12, 0.04, 24.54], [-0.24, 3.99, 24.61], [-8.89, 5.78, 24.6], [-6.22, 1.93, 24.83], [-7.68, 4.19, 25.29], [-7.74, 7.47, 25.41], [-10.53, 6.46, 47.64], [-7.89, 6.22, 48.44], [-10.86, 2.1, 46.01], [-0.4, 4.76, 45.88], [-10.82, 6.09, 43.62], [-7.98, 6.11, 43.62], [-7.01, 7.41, 41.3], [-0.36, 4.8, 41.3], [-10.82, 6.09, 38.98], [-7.98, 6.11, 38.98], [-10.82, 2.15, 36.67], [-0.36, 4.8, 36.67], [-10.82, 6.09, 34.35], [-7.98, 6.11, 34.35], [-10.82, 2.15, 32.04], [-0.36, 4.8, 32.04], [-10.7, 6.29, 29.95], [-7.94, 6.0, 29.85], [-11.14, 2.32, 27.52], [-11.18, 5.19, 27.4], [-2.91, 1.21, 47.64], [-0.27, 0.96, 48.44], [-3.24, 4.73, 46.01], [-4.21, 7.38, 45.88], [-3.2, 0.83, 43.62], [-0.36, 0.85, 43.62], [-10.82, 2.15, 41.3], [-4.17, 7.42, 41.3], [-3.2, 0.83, 38.98], [-0.36, 0.85, 38.98], [-3.2, 4.78, 36.67], [-4.17, 7.42, 36.67], [-3.2, 0.83, 34.35], [-0.36, 0.85, 34.35], [-3.2, 4.78, 32.04], [-4.17, 7.42, 32.04], [-3.38, 0.73, 29.62], [-0.57, 0.89, 29.75], [-2.58, 4.86, 27.55], [-4.37, 7.27, 27.31], [-6.72, 3.83, 47.64], [-4.08, 3.59, 48.44], [-7.05, 7.36, 46.01], [-8.02, 2.13, 45.88], [-7.01, 3.46, 43.62], [-4.17, 3.48, 43.62], [-3.2, 4.78, 41.3], [-7.98, 2.17, 41.3], [-7.01, 3.46, 38.98], [-4.17, 3.48, 38.98], [-7.01, 7.41, 36.67], [-7.98, 2.17, 36.67], [-7.01, 3.46, 34.35], [-4.17, 3.48, 34.35], [-7.01, 7.41, 32.04], [-7.98, 2.17, 32.04], [-6.89, 3.43, 29.73], [-4.04, 3.5, 29.57], [-7.19, 7.32, 27.55], [-8.38, 1.93, 27.92]], "relaxed_positions_A": [[-3.63, 3.76, 7.56], [-3.62, 0.18, 7.57], [-5.39, 5.92, 7.83], [-2.64, 1.97, 8.3], [-5.49, 7.85, 8.35], [-5.49, 3.98, 8.35], [-3.11, 5.92, 8.33], [-0.37, 1.97, 8.6], [-1.65, 4.49, 9.42], [-1.65, 7.34, 9.42], [-4.63, 4.36, 10.11], [-4.63, 7.46, 10.11], [-3.18, 1.97, 10.38], [-0.36, 5.91, 10.89], [-2.81, 7.87, 11.06], [-2.81, 3.96, 11.05], [-5.33, 1.97, 11.16], [-2.52, 5.92, 11.76], [-1.1, 3.38, 12.09], [-1.1, 0.57, 12.09], [-3.96, 3.41, 12.73], [-3.96, 0.53, 12.73], [-5.39, 5.92, 13.05], [-2.49, 1.97, 13.65], [-5.71, 0.0, 13.75], [-5.71, 3.94, 13.75], [-3.22, 5.92, 13.85], [-0.33, 1.97, 14.45], [-1.76, 4.48, 14.78], [-1.76, 7.36, 14.78], [-4.61, 4.48, 15.44], [-4.61, 7.36, 15.44], [-3.18, 1.97, 15.76], [-0.36, 5.92, 16.36], [-2.86, 0.0, 16.46], [-2.86, 3.94, 16.46], [-5.35, 1.97, 16.56], [-2.53, 5.92, 17.16], [-1.1, 3.41, 17.49], [-1.1, 0.53, 17.49], [-3.96, 3.41, 18.14], [-3.96, 0.53, 18.14], [-5.39, 5.92, 18.47], [-2.49, 1.97, 19.07], [-5.71, 0.0, 19.17], [-5.71, 3.94, 19.17], [-3.22, 5.92, 19.27], [-0.33, 1.97, 19.87], [-1.76, 4.48, 20.19], [-1.76, 7.36, 20.19], [-4.56, 4.54, 20.79], [-4.58, 7.34, 20.82], [-3.2, 1.97, 21.16], [-0.36, 5.91, 21.75], [-2.87, 0.02, 21.82], [-2.93, 3.94, 21.86], [-5.37, 1.91, 22.03], [-2.5, 5.93, 22.52], [-1.16, 3.4, 22.95], [-1.09, 0.6, 22.87], [-4.07, 3.27, 23.46], [-3.98, 0.43, 23.57], [-5.32, 5.88, 24.05], [-2.54, 1.93, 24.48], [-5.91, 7.85, 24.53], [-5.87, 3.9, 24.45], [-3.11, 6.15, 24.57], [-0.2, 2.05, 25.36], [-2.26, 4.19, 25.4], [-1.9, 7.76, 25.33], [-9.34, 3.76, 7.56], [-9.34, 0.18, 7.57], [-11.1, 5.92, 7.83], [-8.35, 1.97, 8.3], [-11.21, 7.85, 8.35], [-11.21, 3.98, 8.35], [-8.82, 5.92, 8.33], [-6.08, 1.97, 8.6], [-7.37, 4.49, 9.42], [-7.36, 7.34, 9.42], [-10.35, 4.36, 10.11], [-10.34, 7.46, 10.11], [-8.9, 1.97, 10.38], [-6.07, 5.91, 10.89], [-8.53, 7.87, 11.06], [-8.53, 3.96, 11.05], [-11.05, 1.97, 11.16], [-8.23, 5.92, 11.76], [-6.82, 3.38, 12.09], [-6.82, 0.57, 12.09], [-9.67, 3.41, 12.73], [-9.67, 0.53, 12.73], [-11.1, 5.92, 13.05], [-8.21, 1.97, 13.65], [0.0, 0.0, 13.75], [0.0, 3.94, 13.75], [-8.94, 5.92, 13.85], [-6.04, 1.97, 14.45], [-7.47, 4.48, 14.78], [-7.47, 7.36, 14.78], [-10.33, 4.48, 15.44], [-10.33, 7.36, 15.44], [-8.9, 1.97, 15.76], [-6.08, 5.92, 16.36], [-8.57, 0.0, 16.46], [-8.57, 3.94, 16.46], [-11.07, 1.97, 16.56], [-8.25, 5.92, 17.16], [-6.82, 3.41, 17.49], [-6.82, 0.53, 17.49], [-9.67, 3.41, 18.14], [-9.67, 0.53, 18.14], [-11.1, 5.92, 18.47], [-8.21, 1.97, 19.07], [0.0, 0.0, 19.17], [0.0, 3.94, 19.17], [-8.94, 5.92, 19.27], [-6.04, 1.97, 19.87], [-7.47, 4.48, 20.19], [-7.47, 7.36, 20.19], [-10.35, 4.43, 20.87], [-10.32, 7.34, 20.85], [-8.87, 1.98, 21.21], [-6.09, 5.92, 21.78], [-8.58, 0.02, 21.91], [-8.56, 3.93, 21.88], [-11.04, 2.04, 21.99], [-8.31, 5.91, 22.54], [-6.69, 3.63, 22.66], [-6.69, 0.22, 22.71], [-9.79, 3.52, 23.63], [-9.72, 0.62, 23.58], [-11.18, 5.95, 24.0], [-8.41, 2.06, 24.87], [-0.11, 0.06, 24.55], [-0.24, 3.99, 24.6], [-8.89, 5.77, 24.6], [-6.2, 1.92, 24.82], [-7.67, 4.18, 25.29], [-7.74, 7.46, 25.42], [-10.53, 6.43, 47.66], [-7.89, 6.19, 48.46], [-10.86, 2.06, 46.04], [-0.4, 4.72, 45.91], [-10.81, 6.06, 43.64], [-7.98, 6.08, 43.64], [-7.0, 7.37, 41.32], [-0.36, 4.76, 41.32], [-10.81, 6.06, 39.01], [-7.98, 6.08, 39.01], [-10.81, 2.11, 36.69], [-0.36, 4.76, 36.69], [-10.81, 6.06, 34.38], [-7.98, 6.08, 34.38], [-10.81, 2.11, 32.06], [-0.36, 4.76, 32.06], [-10.71, 6.27, 29.98], [-7.94, 5.97, 29.88], [-11.16, 2.35, 27.54], [-11.21, 5.21, 27.43], [-2.91, 1.17, 47.66], [-0.27, 0.93, 48.46], [-3.24, 4.69, 46.04], [-4.21, 7.35, 45.91], [-3.2, 0.8, 43.64], [-0.36, 0.82, 43.64], [-10.81, 2.11, 41.32], [-4.17, 7.39, 41.32], [-3.2, 0.8, 39.01], [-0.36, 0.82, 39.01], [-3.2, 4.74, 36.69], [-4.17, 7.39, 36.69], [-3.2, 0.8, 34.38], [-0.36, 0.82, 34.38], [-3.2, 4.74, 32.06], [-4.17, 7.39, 32.06], [-3.39, 0.7, 29.64], [-0.57, 0.87, 29.77], [-2.59, 4.82, 27.55], [-4.38, 7.2, 27.37], [-6.72, 3.8, 47.66], [-4.08, 3.56, 48.46], [-7.05, 7.32, 46.04], [-8.02, 2.09, 45.91], [-7.0, 3.43, 43.64], [-4.17, 3.45, 43.64], [-3.2, 4.74, 41.32], [-7.98, 2.13, 41.32], [-7.0, 3.43, 39.01], [-4.17, 3.45, 39.01], [-7.0, 7.37, 36.69], [-7.98, 2.13, 36.69], [-7.0, 3.43, 34.38], [-4.17, 3.45, 34.38], [-7.0, 7.37, 32.06], [-7.98, 2.13, 32.06], [-6.89, 3.39, 29.74], [-4.05, 3.46, 29.6], [-7.2, 7.31, 27.57], [-8.39, 1.91, 27.94]], "largest_force_eV_per_A": 0.034}, "run_times": ["structure search with the learned potential PET-MAD and D3 (200 atoms): 288 s on 16 vCPUs (Intel Xeon).", "r²SCAN+rVV10 potentials and edges of a bulk crystal in our DFT code, 2 runs (2 to 20 atoms): 4 to 13 s each on 16 vCPUs (AMD EPYC).", "HSE06 band edges of a bulk crystal in our DFT code (20 atoms): 14 s on 60 vCPUs (AMD EPYC).", "HSE06 band edges of a bulk crystal in our DFT code (2 atoms): 9 s on 16 vCPUs (AMD EPYC).", "r²SCAN+rVV10 relaxation of a slab in our DFT code, 3 runs (60 to 200 atoms): 66 to 1,374 s each on 16 vCPUs (Intel Xeon).", "r²SCAN+rVV10 single point of a slab in our DFT code, 3 runs (60 to 200 atoms): 112 to 656 s each on 16 vCPUs (Intel Xeon)."]}